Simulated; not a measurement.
{"title": "Ordered monolayers of R–COOH (R = 11-hydroxyundecyl) on bare Cu₂O(111)", "method": "Plane-wave PAW DFT in VASP 6.6.1, at 0 K with no vibrations. rev-vdW-DF2 relaxed the structures, and r²SCAN+rVV10, optB88-vdW and BEEF-vdW are single points on those. The three vdW-DFs use VASP's recommended PAW datasets at 500 eV, and r²SCAN+rVV10 harder ones at 600 eV. The single points have real-space projectors, a dipole correction and on a metal a finer mesh of k-points than the relaxations. Smearing is Gaussian, of 0.15 eV on a metal and otherwise 0.03, and energies are extrapolated to none. At each density, rigid molecules with extended chains were packed from random starts, the learned potential PET-MAD-S with D3 relaxed and varied the best of those, and DFT relaxed the lowest few. The free molecule is the lowest of up to four conformers, with its chain extended. A second search on the potential began from the lowest arrangements of the heads and their protons that it had found with ethyl tails.", "known_errors": "This kind of calculation missed our marks against measured monolayers, each of which was compared at its measured density, or else at the one with the lowest energy per molecule. For 33 layers the change of work function was off by 0.5 to 0.6 eV (69 to 87%, by the functional), mostly too negative, which is about as poor as guessing one value. Only 8 of those were measured from a clean face, and there rev-vdW-DF2 was off by 0.4 eV (56%). The tilts of 22 were off by 23° (109%), mostly too large. The thicknesses of 13 were off by 18%, and the densities of 18 by 19%, both mostly too small. The energies are unchecked. A second, harder search of 55 random layers found a packing over 0.1 eV lower for 3 of them, by up to 0.3 eV (16%). It moved their changes of work function, which depend strongly on the packing, by about 0.14 eV (12%) on average, and by up to 1.6 eV. Finer k-points moved 16 layers' energies by at most 0.02 eV (0.3% on average). The layer is a perfect crystal with at most three molecules in its cell, on a flat face. So small a cell can space the heads unevenly, which overstates a layer's crowding. A real layer has disordered chains, domains and pinholes, and may rebuild the face, as thiolates do on Cu, Ag and Au by binding adatoms. The search started from the stated form of the head, with acidic protons free to move, so another form may be lower. No barrier to forming the layer, or to its falling apart, was calculated. The energies leave out the entropy that a gas loses on binding, and any solvent, so they don't by themselves say which density forms. ", "face": {"name": "bare Cu₂O(111)", "made": "The slab was cut from the bulk crystal, with 4 trilayers, of which the lowest 2 are held. Its back is bare and relaxed. It keeps the lattice constants of r²SCAN+rVV10, and was relaxed again in each layer's own cell.", "reference": "In some cells the clean face takes another form, which in rev-vdW-DF2 lowers its energy by 0.13 eV per nm², and changes its work function by -0.13 eV. The energies and changes of work function all count from that form, whose gain per area and vacuum level are from runs in one such cell.", "caveat": "This is the stoichiometric face, whose singly bonded Cu have sunk sideways, 1.6 Å from their sites, and move easily. A face without them may be more stable, and wasn't tried."}, "molecule": {"formula": "C₁₂H₂₄O₃", "smiles": "OC(=O)CCCCCCCCCCCO", "R": "11-hydroxyundecyl"}, "equation": "R–COOH → RCOO* + H*", "notation": "* marks what is on the face, and a negative energy is downhill from the clean face and the gas. The H* is on one of the face's anions. A tilt is from the face's normal, and the thickness runs from the clean face's highest atom to each molecule's highest, both other than H, and is averaged over the cell's molecules. The change of work function is that of the vacuum level over the face, against that under the slab. It leaves out band bending.", "layers": [{"molecules_per_nm²": 4.84, "area_per_molecule_Å²": 20.7, "molecules_in_the_cell": 3, "k_points": "2×3", "energy_of_the_equation_per_molecule_eV": {"rev-vdW-DF2": -2.25, "r²SCAN+rVV10": -2.38, "optB88-vdW": -2.75, "BEEF-vdW": -1.75}, "energy_per_area_in_rev-vdW-DF2_eV_per_nm²": -10.9, "change_of_work_function_eV": {"rev-vdW-DF2": -1.92, "r²SCAN+rVV10": -1.96, "optB88-vdW": -1.91, "BEEF-vdW": -1.77}, "tilt_of_each_tail_degrees": [36, 36, 36], "thickness_Å": 14.5, "gauche_bonds_within_the_cell's_tails": 0, "each_molecule's_bonds_to_the_face_Å": ["none", "O–Cu 1.86", "O–Cu 1.85"], "packings_relaxed_with_the_potential": 480, "DFT's_other_packings_above_it_eV_per_molecule": [0.01, 0.04, 0.11, 0.14], "notes_on_the_results": {"doubts": ["Not every molecule has a bond to the face, going by distances.", "Protons moved as it relaxed. In each cell the molecules have given 2 to the face, where by the equation they give 3. The values are of the relaxed structure.", "One of the face's Cu has moved by 1.2 Å under the layer, and the values include that change of the face."]}}, {"molecules_per_nm²": 3.23, "area_per_molecule_Å²": 31.0, "molecules_in_the_cell": 1, "k_points": "3×3", "energy_of_the_equation_per_molecule_eV": {"rev-vdW-DF2": -2.38, "r²SCAN+rVV10": -2.49, "optB88-vdW": -2.81, "BEEF-vdW": -2.02}, "energy_per_area_in_rev-vdW-DF2_eV_per_nm²": -7.7, "change_of_work_function_eV": {"rev-vdW-DF2": -1.02, "r²SCAN+rVV10": -1.06, "optB88-vdW": -1.02, "BEEF-vdW": -0.93}, "tilt_of_each_tail_degrees": [54], "thickness_Å": 10.9, "gauche_bonds_within_the_cell's_tails": 0, "each_molecule's_bonds_to_the_face_Å": ["O–Cu 1.86"], "packings_relaxed_with_the_potential": 235, "DFT's_other_packings_above_it_eV_per_molecule": [0.06, 0.07], "doubts": ["Some of these results are doubtful; see the notes after them."], "notes_on_the_results": {"doubts": ["Protons moved as it relaxed. In each cell the molecules have given none to the face, where by the equation they give 1. The values are of the relaxed structure.", "One of the face's Cu has moved by 1.3 Å under the layer, and the values include that change of the face."]}}], "between_the_densities": {"molecules_per_nm²_with_the_lowest_energy_per_molecule": {"rev-vdW-DF2": 3.23, "r²SCAN+rVV10": 3.23, "optB88-vdW": 3.23, "BEEF-vdW": 3.23}, "one_density_is_within_0.05_eV_of_the_lowest_in_every_method": true, "energy_of_each_added_molecule_eV": {"from 3.23 to 4.84 per nm²": {"rev-vdW-DF2": -2.0, "r²SCAN+rVV10": -2.2, "optB88-vdW": -2.6, "BEEF-vdW": -1.2}}, "note": "An added molecule's energy is a small difference between two layers, which magnifies their errors several times."}, "structure_of_one_layer": {"molecules_per_nm²": 3.23, "cell_Å": [[2.991, -5.181, 0.0], [2.991, 5.181, 0.0], [0.0, 0.0, 48.0]], "atoms_Å": ["O 3.50 1.74 1.00 held", "Cu 0.98 -0.50 2.22 held", "Cu 2.12 2.66 1.72 held", "Cu 1.95 -2.58 1.63 held", "Cu 3.38 0.08 1.69 held", "O 3.50 -1.71 2.11 held", "O 2.84 -4.79 3.47 held", "Cu 3.04 -1.50 3.91 held", "Cu 4.33 1.22 4.16 held", "Cu 1.33 1.23 4.21 held", "Cu 2.77 3.87 4.25 held", "O 2.84 2.11 4.84 held", "O 2.76 -1.35 5.78", "Cu 2.83 2.09 6.67", "Cu 1.29 -0.48 6.54", "Cu 4.26 -0.49 6.52", "Cu 2.78 -3.06 6.55", "O 5.76 0.38 7.24", "O 2.80 2.10 8.51", "Cu 2.55 5.42 9.08", "Cu 4.19 -2.21 8.86", "Cu 4.33 2.97 9.07", "Cu 2.77 0.30 8.95", "O 2.81 -1.35 9.78", "O 3.97 -1.13 11.92", "C 5.12 -0.52 11.91", "O 5.62 0.12 10.94", "C 5.94 -0.66 13.16", "C 7.03 0.40 13.34", "C 7.90 0.08 14.56", "C 8.97 1.13 14.85", "C 9.81 0.80 16.09", "C 10.88 1.84 16.39", "C 11.72 1.51 17.63", "C 12.77 2.57 17.96", "C 13.62 2.24 19.18", "C 14.72 3.27 19.42", "C 15.61 2.96 20.61", "O 16.74 3.85 20.70", "H 5.27 -0.71 14.03", "H 6.41 -1.66 13.09", "H 6.58 1.40 13.44", "H 7.66 0.43 12.44", "H 8.39 -0.90 14.41", "H 7.25 -0.03 15.46", "H 8.48 2.12 14.99", "H 9.63 1.24 13.97", "H 10.28 -0.19 15.96", "H 9.14 0.70 16.96", "H 10.41 2.83 16.53", "H 11.55 1.95 15.51", "H 12.22 0.53 17.48", "H 11.04 1.37 18.49", "H 12.26 3.54 18.12", "H 13.43 2.70 17.08", "H 12.96 2.18 20.07", "H 14.08 1.24 19.05", "H 14.25 4.27 19.56", "H 15.35 3.35 18.51", "H 15.03 2.98 21.55", "H 16.05 1.96 20.51", "H 16.41 4.77 20.77", "H 3.39 -1.20 10.93"]}, "run_times": ["rev-vdW-DF2 relaxation of a molecule in VASP, with the learned potential PET-MAD-S choosing the steps, 3 runs (39 atoms): 444 to 536 s each on 32 vCPUs (AMD EPYC).", "single points of a molecule in VASP, in rev-vdW-DF2, optB88-vdW, BEEF-vdW (39 atoms): 585 s on 32 vCPUs (AMD EPYC).", "single points of a molecule in VASP, in r²SCAN+rVV10 (39 atoms): 527 s on 32 vCPUs (AMD EPYC).", "search over packings with the learned potential PET-MAD-S and D3, 7 runs (81 to 165 atoms): 1,257 to 2,763 s each on 32 vCPUs (AMD EPYC, Intel Xeon).", "rev-vdW-DF2 relaxation in VASP, with the learned potential PET-MAD-S choosing the steps, 8 runs (63 to 165 atoms): 532 to 4,295 s each on 32 vCPUs (AMD EPYC, Intel Xeon).", "rev-vdW-DF2 relaxation in VASP, with the learned potential PET-MAD-S choosing the steps, 4 runs (24 to 48 atoms): 1,365 to 5,487 s each on 16 vCPUs (AMD EPYC).", "single points in VASP, in rev-vdW-DF2, optB88-vdW, BEEF-vdW, 2 runs (63 to 165 atoms): 714 to 2,033 s each on 32 vCPUs (AMD EPYC, Intel Xeon).", "single points in VASP, in r²SCAN+rVV10, 4 runs (24 to 165 atoms): 212 to 1,526 s each on 32 vCPUs (AMD EPYC, Intel Xeon).", "single points in VASP, in rev-vdW-DF2, with spin, 2 runs (63 to 165 atoms): 583 to 1,311 s each on 32 vCPUs (AMD EPYC).", "single points in VASP, in rev-vdW-DF2, optB88-vdW, BEEF-vdW, 2 runs (24 to 48 atoms): 1,366 to 2,679 s each on 16 vCPUs (AMD EPYC).", "search over packings with the learned potential PET-MAD-S and D3, 7 runs (35 to 63 atoms): 181 to 570 s each on 16 vCPUs (AMD EPYC, Intel Xeon)."]}